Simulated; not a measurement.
{"material": "P6/mmm SrAg₅(0001) on P6₃/mmc Na₃As(0001)", "family": "metals on semiconductors and insulators", "design": {"substrate": "Na3As", "film": "SrAg5", "fit": 1}, "method": "One abrupt interface between two stoichiometric slabs in vacuum, at 0 K, with the film strained to the substrate. Indices are on the axes of each space group's standard setting. Each crystal was relaxed beforehand in r²SCAN+rVV10 in VASP. The learned potential PET-MAD ranked its faces and endings, and with D3 chose the arrangement, and but for magnetic metals and some other magnets set the film's thinning and inner displacements and each slab's far face, which DFT holds as they are. r²SCAN+rVV10 in our DFT code (PAW, 480 eV, dipole correction) relaxed up to 6 Å on each side of the interface, and the same atoms of each slab alone, for up to three pairs of endings. The values are those of the pair with the highest work of separation less the cost of its two cuts, which is the potential's less what the bare slabs gain in DFT. Band edges are those of the unstrained bulk crystals in HSE06, plus any spin–orbit shift from r²SCAN in VASP, lined up by the atoms' potentials in each slab's middle, and followed to the interface along any field there.", "check_against_measurements": {"summary": "The barriers were compared with published measurements on 249 pairs, whatever face was measured and with a pair's two barriers related by its measured gap, and were 0.45 eV off for electrons and 0.53 for holes (root mean square), with the largest misses on wide gaps. Their differences between two substrates under one metal beat predicting none, though for electrons only narrowly without the gaps of over 5 eV, but those between two metals on one substrate didn't: they were 0.44 eV off against 0.38, though 70% of those measured at 0.2 eV or more had the right sign. The works were compared with those of 62 pairs, mostly from liquid drops on ceramics or glass and then raised by 28% (the median by which the solid metals' calculated surface energies exceed their liquids' measured surface tensions), and were 0.76 J/m² too high on average, most of all on nitrides, SiC and diamond, and their differences were worse than predicting none (1.04 against 0.54 J/m²). The dipole is unchecked. Where two metals' barriers were calculated to differ by 0.65 eV or more, the measured difference was typically a third of that, so a ranking of metals is the calculation's, and may not hold in real contacts. The 25 electron barriers that were calculated at 0.6 eV or less, with 1.5 eV or more for holes, were 0.5 eV too low on average. About a fifth of the library was added after this comparison: most of its magnets, ordered alloys and semimetals, every crystal of over 24 atoms, and those with Pr, Nd or a noble gas. Eleven electron barriers with those metals, seven of them Cr's, were then 0.77 eV off, or 0.43 without Cr on BN, which was 2.2 eV too low. Three more were stopped unfinished.", "properties": {"electron barrier": {"bar": "missed, with an error in a change of substrate of 0.63 eV, against a bar of 0.40 and 1.31 for predicting no change", "least_change_taken_as_resolved": "0.65 eV"}, "hole barrier": {"bar": "missed, with an error in a change of substrate of 0.80 eV, against a bar of 0.40 and 1.71 for predicting no change", "least_change_taken_as_resolved": "0.8 eV"}}, "failed": {"a barrier's change between two metals on one substrate": "an error of 0.44 eV, against a bar of 0.40 and 0.38 for predicting no change", "work of separation": "an error in a change of 1.04 J/m², against a bar of 0.45 and 0.54 for predicting no change"}}, "known_limit": "Against measurements of liquid metals on crystals with a gap, this method's works of separation did worse than predicting no change. They are those of ideal, clean faces, and can be many times the measured ones, above all on diamond, SiC and nitrides.", "warnings": ["Nothing tests how far the two crystals would react in time, or whether this interface could be grown. Other faces, endings or oxygen contents can give very different values."], "caution": "Some of these results are doubtful; see the notes after them.", "substrate": {"formula": "Na3As", "space_group": "P6_3/mmc", "lattice_lengths_A": [5.011, 5.011, 8.929], "face": "(0001)", "cells_in_the_ending": 1, "outer_planes_before_relaxing": "Na, NaAs at 1.5 Å", "on_the_relaxed_bare_face": "each element's outermost atom lies at a depth of 0.0 Å for Na and 1.4 Å for As", "hse06_gap_eV": 0.72, "r2scan_rvv10_gap_without_spin_orbit_coupling_eV": 0.69, "spin_orbit_coupling_included": true, "bare_ionisation_energy_eV": 2.9, "bare_electron_affinity_eV": 2.18}, "film": {"formula": "SrAg5", "space_group": "P6/mmm", "lattice_lengths_A": [5.697, 5.697, 4.548], "face": "(0001)", "cells_in_the_ending": 1, "outer_planes_before_relaxing": "Ag₃, SrAg₂ at 2.3 Å", "on_the_relaxed_bare_face": "each element's outermost atom lies at a depth of 0.0 Å for Ag and 2.0 Å for Sr", "note": "The lattice lengths are the unstrained crystal's, and the bare levels the strained film's.", "bare_work_function_eV": 4.14}, "fit": "3 cells of SrAg₅(0001) on 4 of Na₃As(0001), with [01-10] along [11-20], in 87.0 Å² and 134 atoms; the film is strained by +1.6% and +1.6% in the plane and −1.2% along its normal", "values": {"electron_barrier_eV": 0.06, "hole_barrier_eV": 0.66, "work_of_separation_J_per_m2": 0.77, "shortest_distance_across_A": 2.67, "interface_dipole_eV": 1.89}, "standard_errors": {}, "definitions": {"electron_barrier_eV": "The substrate's conduction edge less the Fermi level.", "hole_barrier_eV": "The Fermi level less the substrate's valence edge.", "work_of_separation_J_per_m2": "The energy to part the interface into two relaxed slabs, with the film still strained.", "shortest_distance_across_A": "The shortest distance between an atom of the substrate and one of the film.", "interface_dipole_eV": "How far joining raises the film's levels against the substrate's, from where a common vacuum level puts them."}, "search": ["the learned potential PET-MAD, with D3's dispersion, relaxed 32 placings of 2 pairs of endings, and has a work of separation of 0.89 J/m² for this one", "Na₃As ends, before relaxing and in one cell of its face, in Na, NaAs at 1.5 Å", "SrAg₅ ends, before relaxing and in one cell of its face, in Ag₃, SrAg₂ at 2.3 Å"], "other_endings": ["in the same DFT with SrAg₅ ending in SrAg₂, Ag₃ at 2.3 Å, which ranks 0.17 J/m² behind: electron barrier −0.31 eV, hole barrier 1.02 eV, dipole +1.74 eV and work of separation 0.60 J/m², with a bare work function of 3.62 eV for SrAg₅ and Ag–Na nearest across (its joined cell's furthest atom, of Sr, moved 1.53 Å; less sure, for charge in r²SCAN's own bands, a negative barrier, a rearranged joined cell and a slab that may have changed form)"], "bonding": "shortest distance across 2.67 Å (Ag–Na, the film's atom first); contacts within 1.17 times their covalent radii and 0.7 Å of both atoms' shortest: Ag–Na 25.3 per nm² at 2.67–3.62 Å, Ag–As 3.4 per nm² at 2.78–2.83 Å, Sr–Na 1.1 per nm² at 3.44 Å", "structure": {"cell_A": [[10.021, 0.0, 0.0], [-5.011, 8.679, 0.0], [0.0, 0.0, 48.0]], "symbols": "Na Na As Na Na Na As Na Na Na As Na Na Na As Na Na Na As Na Na Na As Na Na Na As Na Na Na As Na Na Na As Na Na Na As Na Na Na As Na Na Na As Na Na Na As Na Na Na As Na Na Na As Na Na Na As Na Na Na As Na Na Na As Na Na Na As Na Na Na As Na Sr Ag Ag Ag Ag Ag Sr Ag Ag Ag Ag Ag Sr Ag Ag Ag Ag Ag Sr Ag Ag Ag Ag Ag Sr Ag Ag Ag Ag Ag Sr Ag Ag Ag Ag Ag Sr Ag Ag Ag Ag Ag Sr Ag Ag Ag Ag Ag Sr Ag Ag Ag Ag Ag", "substrate_atoms": 80, "positions_from_the_learned_potential_A": [[0.0, 2.89, 7.08], [-5.01, 8.68, 8.59], [2.51, 1.44, 8.51], [-0.01, 2.89, 10.08], [2.49, 1.44, 11.49], [0.0, 0.0, 13.01], [-0.0, 2.89, 13.01], [2.51, 1.45, 14.52], [-0.0, 2.89, 15.97], [0.0, 0.0, 17.48], [2.51, 1.45, 17.48], [-0.0, 2.89, 18.99], [2.51, 1.45, 20.43], [0.0, 0.0, 21.94], [-0.0, 2.89, 21.94], [2.48, 1.47, 23.4], [0.06, 2.9, 24.75], [4.81, 8.58, 27.19], [2.39, 1.38, 26.49], [-0.22, 2.97, 27.45], [-2.5, 7.23, 7.08], [-2.5, 4.34, 8.59], [0.0, 5.78, 8.51], [-2.51, 7.23, 10.08], [-0.01, 5.78, 11.49], [-2.51, 4.34, 13.01], [-2.51, 7.23, 13.01], [-0.0, 5.79, 14.52], [-2.51, 7.23, 15.97], [-2.51, 4.34, 17.48], [-0.0, 5.79, 17.48], [-2.51, 7.23, 18.99], [-0.0, 5.79, 20.43], [-2.51, 4.34, 21.94], [-2.51, 7.23, 21.94], [0.1, 5.82, 23.29], [-2.37, 7.36, 24.73], [7.4, 4.3, 26.15], [-0.16, 5.7, 26.04], [-2.57, 7.03, 27.42], [5.01, 2.89, 7.08], [0.0, 8.68, 8.59], [7.52, 1.44, 8.51], [5.0, 2.89, 10.08], [7.5, 1.44, 11.49], [5.01, 0.0, 13.01], [5.01, 2.89, 13.01], [7.52, 1.45, 14.52], [5.01, 2.89, 15.97], [5.01, 0.0, 17.48], [7.52, 1.45, 17.48], [5.01, 2.89, 18.99], [7.52, 1.45, 20.43], [5.01, 0.0, 21.94], [5.01, 2.89, 21.94], [7.48, 1.32, 23.52], [4.86, 2.79, 24.99], [-0.03, 8.67, 26.78], [7.43, 1.47, 26.57], [5.28, 3.05, 28.1], [2.51, 7.23, 7.08], [2.51, 4.34, 8.59], [5.01, 5.78, 8.51], [2.5, 7.23, 10.08], [5.0, 5.78, 11.49], [2.51, 4.34, 13.01], [2.51, 7.23, 13.01], [5.01, 5.79, 14.52], [2.51, 7.23, 15.97], [2.51, 4.34, 17.48], [5.01, 5.79, 17.48], [2.51, 7.23, 18.99], [5.01, 5.79, 20.43], [2.51, 4.34, 21.94], [2.51, 7.23, 21.94], [4.92, 5.84, 23.55], [2.44, 7.21, 25.38], [2.45, 4.31, 26.73], [4.95, 5.72, 26.61], [0.49, 6.07, 28.64], [0.41, 6.03, 40.68], [-1.26, 3.14, 40.92], [-2.93, 6.04, 40.92], [0.41, 3.14, 38.65], [7.93, 1.69, 38.64], [-2.09, 4.58, 38.65], [0.41, 6.03, 36.39], [-1.26, 3.14, 36.39], [-2.93, 6.03, 36.39], [0.41, 3.14, 34.07], [7.93, 1.68, 34.19], [-2.09, 4.58, 34.11], [0.41, 6.03, 32.11], [-1.44, 2.98, 31.87], [-3.15, 5.96, 31.87], [0.47, 3.31, 30.01], [7.83, 1.71, 29.32], [-2.06, 4.6, 29.68], [0.41, 0.25, 40.68], [3.75, 6.03, 40.92], [7.09, 0.25, 40.92], [5.42, 6.03, 38.65], [2.92, 4.58, 38.64], [2.92, 7.47, 38.65], [0.41, 0.24, 36.39], [3.76, 6.03, 36.39], [7.1, 0.24, 36.39], [5.41, 6.04, 34.19], [2.92, 4.6, 34.12], [2.92, 7.48, 34.12], [0.45, 0.27, 31.8], [3.89, 6.09, 31.85], [7.23, 0.33, 31.85], [5.4, 5.96, 29.33], [2.94, 4.59, 29.75], [2.94, 7.49, 29.62], [5.43, 3.14, 40.68], [3.75, 0.25, 40.92], [2.08, 3.14, 40.92], [5.42, 0.25, 38.65], [-2.09, 7.48, 38.64], [2.92, 1.69, 38.65], [5.43, 3.14, 36.39], [3.76, 0.24, 36.39], [2.09, 3.14, 36.39], [5.44, 0.24, 34.11], [-2.09, 7.47, 34.07], [2.92, 1.69, 34.23], [5.45, 3.15, 31.94], [3.73, 0.5, 31.91], [2.31, 3.0, 31.9], [5.43, 0.25, 29.77], [-1.94, 7.45, 29.99], [2.76, 1.61, 29.18]], "relaxed_positions_A": [[0.0, 2.89, 7.08], [-5.01, 8.68, 8.59], [2.51, 1.44, 8.51], [-0.01, 2.89, 10.08], [2.49, 1.44, 11.49], [0.0, 0.0, 13.01], [0.0, 2.89, 13.01], [2.51, 1.45, 14.52], [0.0, 2.89, 15.97], [0.0, 0.0, 17.48], [2.51, 1.45, 17.48], [0.0, 2.89, 18.99], [2.51, 1.45, 20.43], [0.0, 0.0, 21.94], [0.0, 2.89, 21.94], [2.5, 1.47, 23.42], [0.06, 2.87, 24.75], [4.8, 8.57, 27.22], [2.4, 1.39, 26.49], [-0.19, 2.96, 27.43], [-2.5, 7.23, 7.08], [-2.5, 4.34, 8.59], [0.0, 5.78, 8.51], [-2.51, 7.23, 10.08], [-0.01, 5.78, 11.49], [-2.51, 4.34, 13.01], [-2.51, 7.23, 13.01], [0.0, 5.79, 14.52], [-2.51, 7.23, 15.97], [-2.51, 4.34, 17.48], [0.0, 5.79, 17.48], [-2.51, 7.23, 18.99], [0.0, 5.79, 20.43], [-2.51, 4.34, 21.94], [-2.51, 7.23, 21.94], [0.1, 5.82, 23.3], [-2.4, 7.35, 24.74], [7.43, 4.31, 26.15], [-0.13, 5.72, 26.05], [-2.57, 7.06, 27.42], [5.01, 2.89, 7.08], [0.0, 8.68, 8.59], [7.52, 1.44, 8.51], [5.0, 2.89, 10.08], [7.5, 1.44, 11.49], [5.01, 0.0, 13.01], [5.01, 2.89, 13.01], [7.52, 1.45, 14.52], [5.01, 2.89, 15.97], [5.01, 0.0, 17.48], [7.52, 1.45, 17.48], [5.01, 2.89, 18.99], [7.52, 1.45, 20.43], [5.01, 0.0, 21.94], [5.01, 2.89, 21.94], [7.48, 1.34, 23.53], [4.87, 2.8, 25.01], [-0.01, 8.68, 26.77], [7.45, 1.48, 26.55], [5.29, 3.06, 28.1], [2.51, 7.23, 7.08], [2.51, 4.34, 8.59], [5.01, 5.78, 8.51], [2.5, 7.23, 10.08], [5.0, 5.78, 11.49], [2.51, 4.34, 13.01], [2.51, 7.23, 13.01], [5.01, 5.79, 14.52], [2.51, 7.23, 15.97], [2.51, 4.34, 17.48], [5.01, 5.79, 17.48], [2.51, 7.23, 18.99], [5.01, 5.79, 20.43], [2.51, 4.34, 21.94], [2.51, 7.23, 21.94], [4.93, 5.83, 23.55], [2.46, 7.22, 25.36], [2.47, 4.32, 26.73], [4.98, 5.72, 26.58], [0.51, 6.08, 28.66], [0.4, 6.03, 40.74], [-1.27, 3.13, 40.97], [-2.94, 6.03, 40.98], [0.4, 3.13, 38.7], [7.92, 1.68, 38.7], [-2.1, 4.57, 38.7], [0.4, 6.02, 36.44], [-1.27, 3.13, 36.44], [-2.94, 6.02, 36.44], [0.41, 3.13, 34.12], [7.93, 1.67, 34.23], [-2.11, 4.58, 34.15], [0.41, 6.02, 32.1], [-1.42, 2.99, 31.9], [-3.16, 5.96, 31.9], [0.45, 3.28, 30.0], [7.84, 1.69, 29.35], [-2.08, 4.59, 29.72], [0.4, 0.24, 40.74], [3.74, 6.03, 40.97], [7.08, 0.24, 40.98], [5.41, 6.02, 38.7], [2.91, 4.58, 38.7], [2.91, 7.47, 38.7], [0.4, 0.24, 36.44], [3.75, 6.02, 36.44], [7.09, 0.24, 36.44], [5.41, 6.04, 34.23], [2.91, 4.59, 34.16], [2.92, 7.47, 34.16], [0.43, 0.26, 31.75], [3.89, 6.08, 31.89], [7.19, 0.32, 31.89], [5.38, 5.96, 29.35], [2.94, 4.57, 29.78], [2.94, 7.49, 29.69], [5.42, 3.13, 40.74], [3.74, 0.24, 40.97], [2.07, 3.14, 40.98], [5.41, 0.24, 38.7], [-2.1, 7.47, 38.7], [2.91, 1.68, 38.7], [5.42, 3.13, 36.44], [3.75, 0.24, 36.44], [2.08, 3.13, 36.44], [5.43, 0.23, 34.15], [-2.11, 7.47, 34.12], [2.92, 1.69, 34.27], [5.44, 3.15, 31.95], [3.71, 0.49, 31.93], [2.27, 2.98, 31.93], [5.42, 0.26, 29.78], [-1.95, 7.44, 30.0], [2.76, 1.6, 29.23]], "largest_force_eV_per_A": 0.03}, "notes_on_the_results": {"warnings": ["The joined cell has rearranged, moving an atom of Na in Na₃As by 2.4 Å, and another search could end elsewhere."]}, "run_times": ["structure search with the learned potential PET-MAD and D3 (134 atoms): 215 s on 16 vCPUs (AMD EPYC).", "r²SCAN+rVV10 potentials and edges of a bulk crystal in our DFT code (8 atoms): 5 s on 16 vCPUs (AMD EPYC).", "HSE06 band edges of a bulk crystal in our DFT code (8 atoms): 8 s on 16 vCPUs (Intel Xeon).", "r²SCAN+rVV10 relaxation of a slab in our DFT code, 5 runs (54 to 134 atoms): 41 to 277 s each on 16 vCPUs (AMD EPYC, Intel Xeon).", "r²SCAN+rVV10 single point of a slab in our DFT code, 5 runs (54 to 134 atoms): 45 to 529 s each on 16 vCPUs (AMD EPYC)."]}